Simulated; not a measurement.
{"property": "binding of a point defect to a dislocation", "host": "Nb", "host_structure": "bcc", "dislocation": "1/2⟨111⟩ 71° mixed dislocation", "burgers_vector": "1/2⟨111⟩, 2.83 Å long", "line": "⟨111⟩", "glide_plane": "{110}", "defect": "Ti in place of Nb", "series": ["Substitutes for Nb, and its vacancy, at the 1/2⟨111⟩ 71° mixed dislocation in Nb, by defect", "Ti in place of Nb at the dislocations of Nb, by dislocation", "Substitutional Ti at the 1/2⟨111⟩ 71° mixed dislocation in bcc elements, by host"], "definition": "The defect's energy in the perfect crystal less that at its best place found at the core, each over the same cell without it, so that a positive value means attraction. The defect is defined by the atoms added and removed, and may take any shape.", "cell": "A periodic cell of 414 atoms, 8.5 Å long along the line, has two straight dislocations of opposite sign. Each lies 19 Å from the nearest other, and the cell was strained to cancel its mean normal stresses across the line, which leaves shear stresses of up to 0.2 GPa. One dislocation takes the defect.", "method": "Plane-wave PAW DFT in our DFT code, at 0 K, with no vibrations or spin–orbit coupling. Every run has a cutoff of 330 eV (the middle of its fade, and below the program's default for many elements) and Gaussian smearing of 0.25 eV. PBEsol relaxed the structures, at its own lattice. The values in r²SCAN and RPBE are single points on those, scaled to each one's own volume. Each supercell's energy follows our DFT code's search for lower electronic states, magnetic ones included. The reference is a perfect supercell of 216 atoms with the same length along the line. Forces are under 0.02 eV/Å, with the atoms over 11 Å across the line from the defect held, on a 1×1×2 k-mesh that is shifted by a quarter step. Half-shifted meshes of 2×2×7 and 3×3×7 in the two cells, run from the same moments with no new search, change PBEsol's binding by +0.01 eV, which is added to each method's value. They also decide between places within 0.08 eV.", "search": "At the core the learned potential PET-MAD made 32 relaxations, from unlike sites and from random leaps. DFT relaxed 4 structures: the lowest of those and some sites picked for their strain or bonding. The perfect crystal was searched likewise, with 1 in DFT.", "known_errors": "This kind of calculation narrowly missed its check against measurements. r²SCAN gave 9 of 13 bindings within a factor of 1.5 (median error 18%), while H in Al, N in Fe, O in Ta and Ag in Al were 36 to 70% too weak. Differences between like cases had 13 of 16 signs right, but a median error of 53%, where 50% was allowed. That covers only the hosts Al, Fe, Ni, Cu, Ag, Ta and W. In a test with embedded-atom potentials, this cell bound a vacancy 14% more strongly in W and 15% more strongly in Fe than a cell over twice as wide. In 5 DFT repeats, a line at least half as long again changed the binding by 0.015 eV (3%) on average. In 11 random cases, a search twice as wide and from another seed changed none by over 0.03 eV (3%). On nine bindings in Al, Cu, Mo and W, eight of them in smaller cells, r²SCAN in VASP differed by 0.012 eV (2%) on average, and by at most 0.035 eV (9%). On 27 in Al, Nb and Ta it differed by 0.029 eV (4%) on average, and most for Fe, whose moments differed too: by 0.12 eV (14%) in Ta, and by 0.23 eV in Nb, where our DFT code found no binding. In 58 tests of r²SCAN, PBEsol and RPBE on small cells, these settings gave forces within 0.5% of those at 600 eV with the default cores.", "binding_energy_eV": {"PBEsol": 0.27, "r²SCAN": 0.24, "RPBE": 0.22}, "agreement": "All find attraction. They span 0.05 eV, or 21% of their mean size.", "by_place": {"about": "PBEsol's binding at each unlike place that it relaxed, on the relaxations' mesh, plus the finer meshes' change of the best place's binding. So the other rows can be 0.1 eV off.", "columns": ["x from the core's middle (Å)", "y", "the clean site's volume (% over the crystal's)", "nearest atoms", "binding (eV)"], "rows": [[1.2, -0.7, -4.1, "10 Nb at 2.53–3.13 Å", 0.27], [-3.6, -0.4, -0.9, "9 Nb at 2.54–3.09 Å", 0.11], [1.5, 1.9, 10.0, "13 Nb at 2.78–3.45 Å", 0.06], [14.1, 0.1, -0.1, "14 Nb at 2.82–3.26 Å", 0.01, "between the dislocations"]]}, "structures_in_PBEsol": {"about": "Of the main states. Atoms are given in Å from the guest, with z along the line, and at the core y normal to {110}. The crystal's nearest neighbours are 2.83 Å apart. A Löwdin charge depends on its basis, and suits only a comparison of the two places.", "clean_core": {"atoms_unlike_the_crystal's_by_common_neighbour_analysis_in_2.83_ang_of_line": {"other": 4}}, "at_the_core": {"ang_from_the_core's_middle": 1.4, "side": "the extra half-plane's (compressed)", "clean_site's_Voronoi_volume_percent_over_the_crystal's": -4.1, "nearest_atoms": "10 Nb at 2.53–3.13 Å", "ang_off_its_site": 0.03, "host_atoms_that_moved_over_0.3_bonds": 0, "Lowdin_charge_e": 0.33, "moment_added_to_the_cell_muB": 0.0, "atoms": ["Ti 0.00 0.00 0.00", "Nb 2.38 0.29 0.82", "Nb -2.34 0.03 -0.97", "Nb -1.19 -2.38 0.93", "Nb 1.37 -2.24 -1.03", "Nb -0.02 0.04 -2.83", "Nb -0.01 0.02 2.83", "Nb 0.28 2.51 -1.30", "Nb 0.28 2.49 1.51", "Nb -2.35 0.02 1.84", "Nb 2.38 0.30 -2.01", "Nb 1.37 -2.25 1.80", "Nb -1.19 -2.38 -1.90", "Nb -2.74 2.53 0.29", "Nb 3.22 2.72 -0.27"]}, "in_the_perfect_crystal": {"nearest_atoms": "14 Nb at 2.84–3.24 Å", "ang_off_its_site": 0.0, "host_atoms_that_moved_over_0.3_bonds": 0, "Lowdin_charge_e": 0.4, "moment_added_to_the_cell_muB": 0.0, "atoms": ["Ti 0.00 0.00 0.00", "Nb -2.68 0.00 -0.94", "Nb 0.00 0.00 -2.84", "Nb 0.00 0.00 2.84", "Nb 2.68 0.00 0.94", "Nb 1.34 -2.32 -0.95", "Nb -1.34 2.32 0.95", "Nb -1.34 -2.32 0.95", "Nb 1.34 2.32 -0.95", "Nb -2.64 0.00 1.87", "Nb 2.64 0.00 -1.87", "Nb -1.32 2.29 -1.87", "Nb 1.32 -2.29 1.87", "Nb -1.32 -2.29 -1.87", "Nb 1.32 2.29 1.87"]}}, "run_times": ["PBEsol relaxation of the host alone in the dipole's cell, with a search for lower electronic states, in our DFT code (414 atoms): 89 s on one H100.", "a search of a defect's sites and shapes, with the learned potential PET-MAD, 2 runs (216 to 414 atoms): 87 to 93 s each on 16 vCPUs (AMD EPYC).", "PBEsol relaxation of the defect in the dipole's cell, with a search for lower electronic states, in our DFT code, 4 runs (414 atoms): 86 to 91 s each on one H100.", "PBEsol single point of the host alone in the dipole's cell, on a finer mesh, in our DFT code (414 atoms): 35 s on one H100.", "PBEsol single point of the defect in the dipole's cell, on a finer mesh, in our DFT code (414 atoms): 32 s on one H100.", "r²SCAN single point of the defect in the dipole's cell, with a search for lower electronic states, in our DFT code (414 atoms): 143 s on one H100.", "r²SCAN single point of the host alone in the dipole's cell, with a search for lower electronic states, in our DFT code (414 atoms): 125 s on one H100.", "RPBE single point of the defect in the dipole's cell, with a search for lower electronic states, in our DFT code (414 atoms): 79 s on one H100.", "RPBE single point of the host alone in the dipole's cell, with a search for lower electronic states, in our DFT code (414 atoms): 71 s on one H100.", "PBEsol relaxation of the host alone in the perfect supercell, with a search for lower electronic states, in our DFT code (216 atoms): 707 s on 16 vCPUs (AMD EPYC).", "PBEsol relaxation of the defect in the perfect supercell, with a search for lower electronic states, in our DFT code (216 atoms): 29 s on one H100.", "PBEsol single point of the host alone in the perfect supercell, on a finer mesh, in our DFT code (216 atoms): 22 s on one H200.", "PBEsol single point of the defect in the perfect supercell, on a finer mesh, in our DFT code (216 atoms): 21 s on one H100.", "r²SCAN single point of the defect in the perfect supercell, with a search for lower electronic states, in our DFT code (216 atoms): 48 s on one H100.", "r²SCAN single point of the host alone in the perfect supercell, with a search for lower electronic states, in our DFT code (216 atoms): 1,597 s on 16 vCPUs (AMD EPYC).", "RPBE single point of the defect in the perfect supercell, with a search for lower electronic states, in our DFT code (216 atoms): 30 s on one H100.", "RPBE single point of the host alone in the perfect supercell, with a search for lower electronic states, in our DFT code (216 atoms): 891 s on 16 vCPUs (AMD EPYC)."]}